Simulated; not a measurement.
{"formula": "Cm(HF)(BF4)2F", "space_group": "P2_1/m", "property": "Bader charges", "method": {"name": "r²SCAN, with Bader's analysis of the density", "program": "our DFT code", "known_error": "In our tests on over 100 crystals, our DFT code's and VASP's mean charges of an element differed by 0.01 e in the median, and by about 0.3 e at most, in perchlorates, where our DFT code's match a calculation with all the electrons."}, "notes": ["Sites are numbered by element in the order of the structure's list, and are given only where an element's atoms differ by 0.05 e or more.", "A Bader charge is not an oxidation state: in a salt it's usually smaller, and in an alloy it also counts how the atoms share the space.", "Our own script averages the atoms' charges, and gives any maximum of the density on a bond between two like atoms of a non-metal or metalloid to those atoms.", "The values leave out spin–orbit coupling.", "The remaining notes are on the crystal's structure and ground state.", "Nearly all the compounds of Cm from which the hull is built are copies of like elements' compounds, so a missing competing phase is likelier than usual.", "The gap of a halide in r²SCAN is typically 25 to 35% too narrow, by our tests.", "With spin–orbit coupling a gap in r²SCAN is usually too narrow, so it needn't be nearer the real one than the gap without.", "r²SCAN can choose the wrong magnetic order, or give one to a crystal that really has none."], "structure": {"cell": {"a": 7.118, "b": 5.868, "c": 8.723, "beta": 112.77}, "sites": [["Cm", "2e", 0.2333, 0.25, 0.157], ["B", "2e", 0.422, 0.25, 0.8111], ["B", "2e", 0.7402, 0.25, 0.549], ["H", "2e", 0.9426, 0.25, 0.3592], ["F", "2a", 0, 0, 0], ["F", "2e", 0.2778, 0.25, 0.8861], ["F", "2e", 0.3313, 0.25, 0.6428], ["F", "2e", 0.5739, 0.25, 0.3966], ["F", "2e", 0.9208, 0.25, 0.5221], ["F", "2e", 0.9465, 0.25, 0.25], ["F", "4f", 0.266, 0.5556, 0.3594], ["F", "4f", 0.4515, 0.5554, 0.1309]], "relaxed_in": "r²SCAN", "starting_structure": "a guess, made by putting other elements into another crystal's structure, with its cell estimated from like compounds, by learned potentials and a fit to DFT's volumes"}, "values": {"mean_charges_e": {"Cm": 2.44, "B": 2.53, "H": 0.77, "F": -0.83}, "charges_of_unlike_sites_e": {"F1": -0.75, "F2": -0.84, "F3": -0.85, "F4": -0.85, "F5": -0.83, "F6": -0.77, "F7": -0.84, "F8": -0.84}, "mean_basin_volumes_Å3": {"Cm": 16.1, "B": 1.0, "H": 0.9, "F": 14.8}}, "ground_state": {"method": "r²SCAN", "program": "our DFT code", "energy_above_hull_meV_per_atom": 0, "magnetic_order": "antiferromagnetic"}, "run_times": {"this_property": ["Our DFT code, r²SCAN single point with Bader charges (28 atoms, 144 k-points, spin-polarised): 63 s on 16 vCPUs (AMD EPYC)."]}}